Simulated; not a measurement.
{"film": "amorphous In–Ga–Zn oxide (In:Ga:Zn = 5:1:3)", "defect": "an added H₂ molecule", "series": "H₂ molecules in amorphous In–Ga–Zn oxide (In:Ga:Zn = 5:1:3), from site to site", "method": "Plane-wave PAW DFT in our DFT code, at the one k-point (¼, ¼, ¼) and at the film's own fixed lattice. r²SCAN found the structures, with the middle of a smooth cutoff at 330 eV in the searches and then at 540 eV. HSE06, DD-PBE0 and HISS are single points at those structures, at 510 eV. DD-PBE0 has 1/ε∞ = 0.255 of exact exchange, by the film's calculated ε∞, and HISS is a double range-separated hybrid. An even number of electrons was relaxed without spin, and then tested for a lower magnetic state in r²SCAN, but in the hybrids only at saddles with a narrow gap. \"HSE06, relaxed\" is no single point, but has each structure converged again in HSE06. At each charge DFT relaxed starting structures about the site, and for a full shell that stayed there a learned potential proposed more. The lowest form at the site was taken, which needn't be the lowest in the cell. Where hops were searched, it then settled, step by step, into any lower minimum that it reaches with its electrons kept, either over less than 0.2 eV or, if that minimum is no hop away, by a way no higher than its lowest hop. Values are for the settled form unless they say otherwise. Only intact H₂ was searched, and a split pair may lie lower. Its turning is treated as a harmonic vibration, which is crude in a wide void. A hop moves an O or H by over 1.5 Å to another site, or changes what an H is bonded to. It keeps any trapped electrons at every minimum and saddle on its way, and in r²SCAN has a barrier back of at least 0.15 eV. Its barrier is r²SCAN's highest saddle over the start, with no zero-point energy or correction for images. Where it has several, those within 0.1 eV of that one were tested too, and some lower ones, as where its prefactor is large. Its rate adds the waiting time over any of them that lengthens the wait by a quarter or more in some method. An untested one may still be the slowest. A rate is along that one way, and counts no time in any minimum but the start. A hop's end may fall further. A single hop may be undone, so these aren't the activation energies of diffusion. Climbing-image nudged elastic bands (NEBs) ran towards the likeliest neighbouring minima. A saddle was sought at each hump, and any that converged was relaxed down both sides, until saddles, or NEBs with no hump, joined the two ends, or a few rounds had run. The lowest hops found are given, with each sort of end in turn. Rates are from harmonic transition-state theory with quantum modes and no thermal expansion, times Skodje and Truhlar's tunnelling factor for a parabolic barrier. A prefactor is one saddle's rate divided by exp(−barrier/kT), so it includes the zero-point energy, which the barrier leaves out. Every method's rate has r²SCAN's prefactor, in which any other mode within 15 cm⁻¹ of zero counts as 15. The modes are the whole cell's, at the lower cutoff. Structures and charges are r²SCAN's. In, Ga and Zn count as bonded to O within 2.65, 2.35 and 2.5 Å, and to H within 2.45, 2.2 and 2.25. A bond to O is broken or made if it passes that by 0.15 Å on both sides. Coordinates are in Å from the O, the vacant site, the H or the middle of two H.", "film's_making": "The film is modelled by 6 cubic, periodic and stoichiometric cells of 168 atoms, with no surface and no hydrogen of their own. A learned potential cooled each from a melt, at 10 K/ps from 1,900 to 700 K, at no pressure. 2 more of this film's cells were dropped for beginning to crystallise. r²SCAN relaxed the cells to zero pressure, though a cube keeps a shear stress of about 1 GPa, and aged them: it put a vacancy (neutral, and +2) or a proton at each O, or a hydride beside each metal atom, relaxed, undid that and relaxed again, and kept any form that was over 0.04 eV lower with no O–O or metal–metal bond. A wider search can still find lower ones. A sputtered or ALD film isn't made so, and its structure may differ.", "known_errors": "At 34 sites r²SCAN's search was repeated with twice the effort and another seed. Of their 50 lowest barriers, 37 stayed within 0.05 eV. The rest moved by a median of 24%, and three several-fold, mostly as the defect began in another form. At the full cutoff and with opposite finite differences, 12 hops' r²SCAN prefactors moved by 0.08 of a decade (root mean square; 20%), but the harmonic approximation itself wasn't tested. Converged again in cells eight times as large, in r²SCAN at the lower cutoff, 61 barriers moved by 0.10 eV (root mean square; 12% of their mean), and most where the defect rearranges the film widely. Nine more had saddles whose filled level lay over r²SCAN's conduction edge or within 0.3 eV of it, and at least four of those ionised. Even with their electrons kept at the defect, the nine fell by 25% on average (17% in HSE06 at those structures), and two by over 75%. At the same structures, 31 r²SCAN barriers differed in VASP by 0.05 eV (root mean square; 6%). Against the RPA at the same structures, 36 barriers of defects with H were on average 12% lower in r²SCAN, and 7 to 8% in HSE06 and DD-PBE0, while HISS's scattered by 12%. For 24 of bare vacancies, the root mean square difference was 5% in HSE06 and DD-PBE0, 10% in r²SCAN and 14% in HISS.", "lab_check": "We found no measured barrier or rate that is known to be this defect's, so these values are unchecked. Models of films' anneals and transistors' drift that were built on like calculations have missed their tests against measurements.", "cell": {"atoms": "In40 Ga8 Zn24 O96", "side_Å": 12.96, "film's_density_g/cm³": 6.31}, "site": "cell 3, site 89, an O that was chosen beside its cell's widest void", "charges": [{"charge": "0", "start": {"hydrogen_is": "H₂", "hydrogen": [{"nearest_O_Å": 2.097, "other_H_Å": 0.75, "Bader_charge_e": 0.05}, {"nearest_O_Å": 2.093, "other_H_Å": 0.75, "Bader_charge_e": -0.09}]}, "search": "33 relaxations at neighbouring places, 29 NEBs and 33 saddles", "hops": [{"hop": "from H₂ to one H on metal and a hydroxyl", "saddles_on_the_way": 1, "H_moves_Å": [1.22, 1.33], "film's_change": {"furthest_move": "O by 0.54 Å", "move_over_0.5_Å": "1 O", "bonds_made": "1 Zn–O"}, "saddle": {"its_unstable_mode_moves_most": "H", "hydrogen": [{"nearest_O_Å": 1.215, "next_O_Å": 2.65, "between_those_O_Å": 2.87, "nearest_O's_metals": "Ga at 1.92 Å (4 O), Ga at 1.96 Å (5 O), In at 2.38 Å (6 O)", "other_H_Å": 0.981, "Bader_charge_e": 0.41}, {"nearest_O_Å": 2.185, "its_metals": "In at 2.04 Å (5 O)", "other_H_Å": 0.981, "Bader_charge_e": -0.43}], "atoms_within_3.5_Å_of_the_moving_H_xyz": "H 0.00 0.00 0.00; H -0.89 -0.02 0.41; O 0.97 0.05 -0.72; Ga -0.23 0.14 -2.22; Ga 2.21 -1.40 -0.26; In -2.10 1.58 0.05; O 0.49 2.52 0.66; O 0.73 -2.57 0.39; O -1.67 1.29 -1.98; In 2.38 1.68 0.30; In 0.19 1.67 2.60; O 0.08 -0.35 3.16; O -0.56 -1.57 -2.74; O -1.89 1.56 2.13; O -3.29 -0.39 0.68; In -0.02 -3.19 -1.40", "imaginary_wavenumber_cm⁻¹": 670}, "end": {"hydrogen_is": "one H on metal and a hydroxyl", "hydrogen": [{"nearest_O_Å": 0.966, "next_O_Å": 2.35, "between_those_O_Å": 2.75, "nearest_O's_metals": "Ga at 2.00 Å (6 O), In at 2.24 Å (6 O)", "other_H_Å": 1.712, "Bader_charge_e": 0.57}, {"nearest_O_Å": 2.299, "its_metals": "Ga at 1.66 Å (3 O), In at 2.06 Å (5 O)", "other_H_Å": 1.712, "Bader_charge_e": -0.46}]}, "end_over_the_start_eV": {"r²SCAN": 0.22, "HSE06": 0.22, "DD-PBE0": 0.22, "HISS": 0.37, "HSE06, relaxed": 0.2}, "barrier_eV": {"r²SCAN": 0.42, "HSE06": 0.44, "DD-PBE0": 0.45, "HISS": 0.55, "HSE06, relaxed": 0.44}, "barrier's_range_across_methods": {"eV": 0.14, "percent_of_their_mean": 29}, "zero-point_change_eV": -0.05, "rates": {"100 °C": {"prefactor_THz": 11.0, "log10_of_the_rate_per_second": {"r²SCAN": 7.4, "HSE06": 7.1, "DD-PBE0": 7.0, "HISS": 5.5, "HSE06, relaxed": 7.0}, "range_in_decades": 1.8, "H's_rate_over_D's": 2.2}, "250 °C": {"prefactor_THz": 5.6, "log10_of_the_rate_per_second": {"r²SCAN": 8.7, "HSE06": 8.5, "DD-PBE0": 8.4, "HISS": 7.4, "HSE06, relaxed": 8.5}, "range_in_decades": 1.3, "H's_rate_over_D's": 2.1}, "400 °C": {"prefactor_THz": 3.7, "log10_of_the_rate_per_second": {"r²SCAN": 9.4, "HSE06": 9.3, "DD-PBE0": 9.2, "HISS": 8.4, "HSE06, relaxed": 9.2}, "range_in_decades": 1.0, "H's_rate_over_D's": 1.9}}}, {"hop": "from H₂ to one H on metal and a hydroxyl", "saddles_on_the_way": 1, "H_moves_Å": [0.73, 1.18], "film's_change": {"furthest_move": "O by 0.72 Å", "move_over_0.5_Å": "1 O", "bonds_broken": "1 In–O, 1 Ga–O and 1 Zn–O"}, "saddle": {"its_unstable_mode_moves_most": "H", "hydrogen": [{"nearest_O_Å": 1.263, "next_O_Å": 2.44, "between_those_O_Å": 2.84, "nearest_O's_metals": "Zn at 2.01 Å (4 O), In at 2.11 Å (5 O), Ga at 2.15 Å (5 O)", "other_H_Å": 0.981, "Bader_charge_e": 0.39}, {"nearest_O_Å": 2.243, "its_metals": "In at 2.30 Å (5 O)", "other_H_Å": 0.981, "Bader_charge_e": -0.43}], "atoms_within_3.5_Å_of_the_moving_H_xyz": "H 0.00 0.00 0.00; H -0.60 0.76 -0.18; O 0.79 -0.97 0.15; O 1.62 1.42 -1.14; Zn 0.31 -1.59 2.00; In 0.46 -1.90 -1.72; Ga 2.61 -0.04 -0.51; Ga 0.23 1.39 -2.37; Zn -2.80 -0.57 -0.80; O -1.67 -1.97 -1.52; O -0.11 -0.30 -3.01; O 0.55 0.82 2.89; O -2.91 0.83 0.43; In -1.71 2.77 -0.23; O -1.64 -1.27 2.60; In -2.16 0.77 2.45", "imaginary_wavenumber_cm⁻¹": 843}, "end": {"hydrogen_is": "one H on metal and a hydroxyl", "hydrogen": [{"nearest_O_Å": 0.978, "next_O_Å": 2.51, "between_those_O_Å": 2.97, "nearest_O's_metals": "Zn at 2.02 Å (4 O), In at 2.14 Å (5 O)", "other_H_Å": 1.726, "Bader_charge_e": 0.57}, {"nearest_O_Å": 2.391, "its_metals": "Ga at 1.78 Å (4 O), In at 2.02 Å (5 O)", "other_H_Å": 1.726, "Bader_charge_e": -0.49}]}, "end_over_the_start_eV": {"r²SCAN": 0.09, "HSE06": 0.06, "DD-PBE0": 0.06, "HISS": 0.12, "HSE06, relaxed": 0.05}, "barrier_eV": {"r²SCAN": 0.45, "HSE06": 0.48, "DD-PBE0": 0.49, "HISS": 0.6, "HSE06, relaxed": 0.47}, "barrier's_range_across_methods": {"eV": 0.15, "percent_of_their_mean": 29}, "zero-point_change_eV": -0.07, "rates": {"100 °C": {"prefactor_THz": 55.0, "log10_of_the_rate_per_second": {"r²SCAN": 7.7, "HSE06": 7.3, "DD-PBE0": 7.1, "HISS": 5.7, "HSE06, relaxed": 7.4}, "range_in_decades": 2.0, "H's_rate_over_D's": 3.6}, "250 °C": {"prefactor_THz": 20.0, "log10_of_the_rate_per_second": {"r²SCAN": 9.0, "HSE06": 8.7, "DD-PBE0": 8.6, "HISS": 7.5, "HSE06, relaxed": 8.8}, "range_in_decades": 1.4, "H's_rate_over_D's": 2.7}, "400 °C": {"prefactor_THz": 11.0, "log10_of_the_rate_per_second": {"r²SCAN": 9.7, "HSE06": 9.5, "DD-PBE0": 9.4, "HISS": 8.6, "HSE06, relaxed": 9.5}, "range_in_decades": 1.1, "H's_rate_over_D's": 2.3}}}, {"hop": "H₂ moves to another place", "saddles_on_the_way": 1, "H_moves_Å": [3.02, 3.35], "film's_change": {"furthest_move": "O by 0.39 Å"}, "saddle": {"its_unstable_mode_moves_most": "H", "hydrogen": [{"nearest_O_Å": 2.304, "its_metals": "Zn at 2.15 Å (4 O)", "other_H_Å": 0.745, "Bader_charge_e": -0.04}, {"nearest_O_Å": 2.255, "its_metals": "Zn at 2.21 Å (4 O)", "other_H_Å": 0.745, "Bader_charge_e": 0.03}], "atoms_within_3.5_Å_of_the_moving_H_xyz": "H 0.00 0.00 0.00; H 0.28 0.67 -0.16; Zn 1.68 0.22 1.41; O -0.34 0.57 2.16; O -0.48 -0.17 -2.26; Zn -2.01 -0.28 1.32; Zn -1.57 1.27 -1.47; O -1.22 -2.00 0.95; O 2.55 0.38 -0.43; O -2.67 -0.13 -0.62; In 1.69 -0.17 -2.21; O 1.56 -1.77 1.62; O -1.36 2.68 -0.23; In -1.74 -1.75 -1.78; In -0.73 2.62 1.88; Ga -0.02 -2.57 2.20; O 1.53 -2.80 -1.26", "imaginary_wavenumber_cm⁻¹": 251}, "end": {"hydrogen_is": "H₂", "hydrogen": [{"nearest_O_Å": 2.109, "other_H_Å": 0.746, "Bader_charge_e": -0.08}, {"nearest_O_Å": 2.043, "other_H_Å": 0.746, "Bader_charge_e": 0.05}]}, "end_over_the_start_eV": {"r²SCAN": 0.36, "HSE06": 0.33, "DD-PBE0": 0.33, "HISS": 0.3, "HSE06, relaxed": 0.33}, "barrier_eV": {"r²SCAN": 0.52, "HSE06": 0.54, "DD-PBE0": 0.54, "HISS": 0.57, "HSE06, relaxed": 0.54}, "barrier's_range_across_methods": {"eV": 0.05, "percent_of_their_mean": 10}, "zero-point_change_eV": 0.0, "rates": {"100 °C": {"prefactor_THz": 8.2, "log10_of_the_rate_per_second": {"r²SCAN": 5.9, "HSE06": 5.6, "DD-PBE0": 5.6, "HISS": 5.2, "HSE06, relaxed": 5.7}, "range_in_decades": 0.7, "H's_rate_over_D's": 1.3}, "250 °C": {"prefactor_THz": 8.7, "log10_of_the_rate_per_second": {"r²SCAN": 8.0, "HSE06": 7.7, "DD-PBE0": 7.7, "HISS": 7.4, "HSE06, relaxed": 7.8}, "range_in_decades": 0.5, "H's_rate_over_D's": 1.3}, "400 °C": {"prefactor_THz": 9.1, "log10_of_the_rate_per_second": {"r²SCAN": 9.1, "HSE06": 8.9, "DD-PBE0": 8.9, "HISS": 8.7, "HSE06, relaxed": 8.9}, "range_in_decades": 0.4, "H's_rate_over_D's": 1.3}}}]}], "note_on_the_runs": "A run of rough relaxations has up to four, with the time of all and the steps of the longest.", "run_times": ["rough r²SCAN relaxations of a search, in our DFT code, 9 runs (170 atoms): 165 to 698 s each on 8 vCPUs (AMD EPYC, Intel Xeon).", "rough r²SCAN bands, with their saddles and descents, in our DFT code, 29 runs (170 atoms): 124 to 2,144 s each on 8 vCPUs (AMD EPYC, Intel Xeon).", "r²SCAN saddle search and single point, in our DFT code, 3 runs (170 atoms): 189 to 221 s each on 8 vCPUs (AMD EPYC).", "single points in HSE06, DD-PBE0, HISS, with the search for lower states, in our DFT code, 6 runs (170 atoms): 37 to 40 s each on one H200.", "HSE06 saddle search and single point, in our DFT code, 3 runs (170 atoms): 27 to 29 s each on one H200.", "r²SCAN relaxation and single point, in our DFT code, 3 runs (170 atoms): 165 to 253 s each on 8 vCPUs (AMD EPYC, Intel Xeon).", "HSE06 relaxation and single point, in our DFT code, 3 runs (170 atoms): 22 to 25 s each on one H200.", "the whole cell's rough r²SCAN force constants, by finite differences, in our DFT code, 4 runs (170 atoms): 161 to 193 s each on one H200."]}